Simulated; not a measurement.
{"property": "how strain changes a point defect's energies", "host": "polar orthorhombic HfO2", "formula": "HfO2", "defect": "Ta on a site of Hf paired with an interstitial H", "symbol": "Ta_Hf–H_i", "method": "Plane-wave PAW DFT, in a supercell of 144 sites with one k-point away from Γ, Gaussian smearing of 0.01 eV and no symmetry, at 0 K and without vibrations, dispersion or spin–orbit coupling. Each charge starts from its own lowest site, structure and spin, which a search of many sites, rebonded shapes and random moves had found in r²SCAN and HSE06, without strain and with an older build. HSE06 relaxed the atoms to 0.005 eV/Å without strain, and to 0.01 at each strain of the series. DD-r²SCAN and r²SCAN each moved the atoms again, without strain. Each method has its own lattice and elastic constants, and its cutoff's middle is 510 eV in HSE06, 570 eV in DD-r²SCAN and 570 eV in r²SCAN. DD-r²SCAN is a dielectric-dependent global hybrid on r²SCAN, whose 21.2% of exact exchange is the inverse of r²SCAN's optical permittivity. Each relaxed cell was searched for lower electronic states, with an open shell's net spin held. A strained one starts from the unstrained structure and magnetic order, so another form may come lower under strain. Dipoles come from the stress less the perfect supercell's, averaged over the defect's own symmetry. Charged formation energies have Kumagai and Oba's correction, with r²SCAN's static permittivity and its slope in the strain. Their dipoles take the band edge's own slope, in place of the program's estimated offset.", "known_error": "Against measurements, and as a share of their mean size, HSE06 missed the volumes of 12 dopants in Si, Ge, GaAs and diamond by 20% on average, the pressure shifts of 16 levels in Si, Ge, GaAs and InP by 19%, and the traceless dipoles of 6 defects in Si and diamond by 26%, with every clear sign right. Most of those levels' shifts are largely the band's own. No other host was checked, and so no oxide or nitride.", "definitions": "Strain and stress are positive in tension. The conventional cell's a lies along x and its b in the plane of x and y, and tensors are listed as xx, yy, zz, yz, xz and xy. The elastic dipole is minus the formation energy's slope in the strain, with the atoms' chemical potentials fixed. The relaxation volume is that energy's slope in the pressure, where 1 Å³ is 6.24 meV/GPa. It's the crystal's change of volume at a fixed number of sites. An atom's listed neighbours are only its nearest, and may leave out bonds that are over about a tenth longer. A charged defect's values depend on where its electrons go, and have the Fermi level tied to the valence band's top unless they name the conduction band. Where a strain splits either edge, dipoles and slopes take its mean, while the series takes the highest valence state and the lowest conduction one. Under biaxial strain the crystal is a film on the named plane with a free face, and under uniaxial stress a bar along the named direction with free sides, both by linear elasticity. The values hold only for the printed form and its copies under the host's symmetry. Any form on an unlike site or along an unlike bond wasn't strained, though it can lie close in energy and have slopes of the other sign.", "notes": ["At the charge +2: In the search this pair lay above its separated parts at every Fermi level, so it isn't bound, and would last only while they can't move.", "By the search it can also take the charge -6, -5, -3 and -2, at which it wasn't strained.", "All the methods share a supercell and k-point that needn't have the host's symmetry. Where an unpaired electron has nearly equal orbitals to choose from, that can pick one or turn the dipole."], "host_crystal": {"space_group": "Pca2_1", "a_b_c_Å": {"HSE06": [5.245, 5.034, 5.061], "DD-r²SCAN": [5.226, 5.017, 5.043], "r²SCAN": [5.246, 5.03, 5.059]}, "volume_per_atom_Å3": {"HSE06": 11.14, "DD-r²SCAN": 11.02, "r²SCAN": 11.12}, "bulk_modulus_GPa": {"HSE06": 222, "DD-r²SCAN": 235, "r²SCAN": 223}, "elastic_constants_in_HSE06_GPa": {"C11": 384, "C12": 146, "C13": 108, "C22": 425, "C23": 134, "C33": 416, "C44": 100, "C55": 93, "C66": 137}, "band_gap_eV": {"HSE06": 6.09, "DD-r²SCAN": 6.9, "r²SCAN": 4.94}, "gap_under_pressure_meV_per_GPa": {"HSE06": 8.8, "DD-r²SCAN": 11.3, "r²SCAN": 11.1}, "dipole_to_add_per_unit_charge_for_the_conduction_band_in_HSE06_eV": [-0.1, 2.9, 3.4, 0.0, 0.0, 0.0]}, "states": [{"charge": 2, "net_spin_μB": 0, "structure_in_HSE06": {"point_group_within_0.1_Å": "1", "in_words": "One H lies between the sites, with 1 O at 0.97 Å. One Ta has 7 O at 1.92 to 2.20 Å, and lies on a site of Hf, which in the perfect crystal has 7 neighbours at a mean 2.15 Å.", "nearest_atoms_Å": ["Ta 0.15 -0.20 1.41", "H -0.14 0.20 -1.43", "O 0.58 0.76 -1.75", "O -0.69 1.40 0.73", "O -1.18 -1.16 2.62", "O 0.64 0.77 3.13", "O 1.11 -1.49 0.15", "O 1.85 0.74 0.74", "O -1.40 -1.12 0.15", "O 1.37 -1.54 2.63"]}, "Bader_charges_and_volumes_in_HSE06": "H +0.59 e and 1.5 Å³; Ta +3.12 e and 8.9 Å³; the perfect host's Hf +2.78 e and 9.7 Å³; the perfect host's O -1.39 e and 11.9 Å³", "elastic_dipole_eV": {"HSE06": [2.4, -5.9, -2.4, 2.7, 0.4, -3.6], "DD-r²SCAN": [1.7, -6.5, -3.0, 2.8, 0.4, -3.5], "r²SCAN": [2.1, -5.5, -2.4, 2.7, 0.4, -3.4]}, "relaxation_volume_Å3": {"HSE06": -1.2, "DD-r²SCAN": -1.6, "r²SCAN": -1.2}, "relaxation_volume_with_the_Fermi_level_at_the_conduction_band_Å3": {"HSE06": 1.6, "DD-r²SCAN": 2.0, "r²SCAN": 2.4}, "slopes_of_the_formation_energy": {"meV_per_%_of_biaxial_strain": {"(0 0 1)": {"HSE06": 20, "DD-r²SCAN": 30, "r²SCAN": 19}}, "meV_per_%_of_strain_under_uniaxial_stress": {"[1 0 0]": {"HSE06": -45, "DD-r²SCAN": -42, "r²SCAN": -42}}}}, {"charge": 0, "net_spin_μB": 0, "structure_in_HSE06": {"point_group_within_0.1_Å": "1", "in_words": "One H lies between the sites, with 1 Ta at 1.77 Å, 2 O at 2.05 to 2.09 Å and 1 Hf at 2.14 Å. One Ta has 1 H at 1.77 Å and 7 O at 1.98 to 2.21 Å, and lies on a site of Hf, which in the perfect crystal has 7 neighbours at a mean 2.15 Å. The host's other largest moves are O by 0.40 Å.", "nearest_atoms_Å": ["Ta -0.05 -0.10 0.87", "H 0.06 0.10 -0.89", "O -0.94 1.60 0.36", "O 0.59 1.17 -2.55", "O 1.70 0.87 0.37", "O 1.01 -1.61 -0.18", "O -1.42 -1.00 2.18", "Hf 2.10 -0.05 -1.49", "O 0.43 0.95 2.69", "O -1.67 -1.07 -0.25", "O 1.14 -1.38 2.22"]}, "Bader_charges_and_volumes_in_HSE06": "H -0.43 e and 4.8 Å³; Ta +2.96 e and 9.0 Å³", "elastic_dipole_eV": {"HSE06": [-2.9, -0.1, -1.8, 1.6, 1.5, -0.6], "DD-r²SCAN": [-2.9, 0.0, -1.6, 1.7, 1.6, -0.5], "r²SCAN": [-2.6, 0.4, -1.1, 1.5, 1.6, -0.5]}, "relaxation_volume_Å3": {"HSE06": -1.3, "DD-r²SCAN": -1.1, "r²SCAN": -0.9}, "slopes_of_the_formation_energy": {"meV_per_%_of_biaxial_strain": {"(0 0 1)": {"HSE06": 20, "DD-r²SCAN": 19, "r²SCAN": 15}}, "meV_per_%_of_strain_under_uniaxial_stress": {"[1 0 0]": {"HSE06": 26, "DD-r²SCAN": 26, "r²SCAN": 25}}}}, {"charge": -1, "net_spin_μB": 1, "structure_in_HSE06": {"point_group_within_0.04_Å": "1", "in_words": "One H lies between the sites, with 1 Ta at 1.82 Å, 1 Hf at 2.02 Å, 2 O at 2.09 to 2.17 Å and 1 Hf at 2.43 Å. One Ta has 1 H at 1.82 Å and 6 O at 2.01 to 2.23 Å, and lies 0.35 Å from a site of Hf, which in the perfect crystal has 7 neighbours at a mean 2.15 Å. One O has 2 Hf at 2.08 Å, 1 H at 2.09 Å, 1 Ta at 2.20 Å, 1 Hf at 2.45 Å and 1 O at 2.46 Å, and lies 0.65 Å from a site of O, which in the perfect crystal has 3 neighbours at a mean 2.10 Å. The largest moments, in μB, are 0.70 on Ta.", "nearest_atoms_Å": ["Ta -1.01 0.46 0.32", "O 0.23 -0.74 -1.05", "H 0.76 0.27 0.70", "O -2.17 -1.01 -0.43", "Hf 1.00 0.62 2.68", "O -0.85 -0.31 2.22", "Hf 0.97 0.60 -2.45", "Hf 1.29 -2.04 0.19", "O -0.21 1.86 -1.07", "O -0.11 2.09 1.49", "O -2.65 1.52 1.38", "O -0.76 -0.38 -3.27", "Hf -1.52 -1.96 -2.25"]}, "Bader_charges_and_volumes_in_HSE06": "H -0.50 e and 5.1 Å³; Ta +2.55 e and 10.8 Å³; O -1.37 e and 10.8 Å³", "elastic_dipole_eV": {"HSE06": [-1.7, 2.3, 9.0, -4.4, -0.2, -0.2], "DD-r²SCAN": [-1.9, 2.7, 9.3, -4.2, -0.9, 0.0], "r²SCAN": [-1.4, 2.4, 9.7, -4.4, -0.1, 0.2]}, "relaxation_volume_Å3": {"HSE06": 2.3, "DD-r²SCAN": 2.3, "r²SCAN": 2.6}, "relaxation_volume_with_the_Fermi_level_at_the_conduction_band_Å3": {"HSE06": 0.9, "DD-r²SCAN": 0.5, "r²SCAN": 0.8}, "slopes_of_the_formation_energy": {"meV_per_%_of_biaxial_strain": {"(0 0 1)": {"HSE06": 46, "DD-r²SCAN": 49, "r²SCAN": 47}}, "meV_per_%_of_strain_under_uniaxial_stress": {"[1 0 0]": {"HSE06": 39, "DD-r²SCAN": 44, "r²SCAN": 38}}}}], "levels": [{"transition": "(+2/0)", "above_the_valence_band_eV": {"HSE06": 3.76, "DD-r²SCAN": 4.17, "r²SCAN": 2.95}, "growth_of_its_distance_from_the_valence_band_meV_per_GPa": {"HSE06": 0, "DD-r²SCAN": 2, "r²SCAN": 1}, "growth_of_its_distance_from_the_conduction_band_meV_per_GPa": {"HSE06": 9, "DD-r²SCAN": 10, "r²SCAN": 10}}, {"transition": "(0/-1)", "above_the_valence_band_eV": {"HSE06": 4.83, "DD-r²SCAN": 5.22, "r²SCAN": 4.07}, "growth_of_its_distance_from_the_valence_band_meV_per_GPa": {"HSE06": 22, "DD-r²SCAN": 21, "r²SCAN": 22}, "growth_of_its_distance_from_the_conduction_band_meV_per_GPa": {"HSE06": -13, "DD-r²SCAN": -10, "r²SCAN": -10}}], "agreement_of_the_methods": "Each of the defect's volumes and slopes has 3 methods. Of the 14 that aren't close to zero, they agree on every sign, and their range is a median 18% of the largest size. They agree on the order of the charges' volumes.", "series_in_HSE06": {"hydrostatic_pressure": {"volume_change_%": [-1.5, 0.0, 1.5], "pressure_GPa": [3.48, 0.0, -3.15], "band_gap_eV": [6.121, 6.085, 6.062], "charge_+2": {"change_in_formation_energy_meV": [-31, 0, 12], "the_same_at_the_conduction_band_meV": [40, 0, -35], "mean_distance_from_H_to_its_1_nearest_O_Å": [0.969, 0.969, 0.969], "mean_distance_from_Ta_to_its_5_nearest_O_Å": [2.016, 2.018, 2.019]}, "charge_0": {"change_in_formation_energy_meV": [-26, 0, 26], "mean_distance_from_H_to_its_1_nearest_Ta_Å": [1.767, 1.769, 1.77], "mean_distance_from_Ta_to_its_1_nearest_H_Å": [1.767, 1.769, 1.77]}, "charge_-1": {"change_in_formation_energy_meV": [43, 0, -47], "mean_distance_from_H_to_its_1_nearest_Ta_Å": [1.828, 1.821, 1.819], "mean_distance_from_Ta_to_its_1_nearest_H_Å": [1.828, 1.821, 1.819]}, "(+2/0)_above_the_valence_band_eV": [3.765, 3.762, 3.769], "(0/-1)_above_the_valence_band_eV": [4.898, 4.756]}, "biaxial_strain_on_(0 0 1)": {"strain_%": [-2.0, -1.0, 0.0, 1.0, 2.0], "stress_GPa": [-10.51, -5.04, 0.0, 4.52, 8.34], "volume_change_per_unit_strain": 1.42, "band_gap_eV": [6.093, 6.098, 6.085, 6.081, 6.102], "rise_of_the_valence_top_beyond_its_mean_slope_meV": [17, -2, 0, -3, -18], "charge_+2": {"change_in_formation_energy_meV": [-18, -26, 0, 6, -32], "the_same_at_the_conduction_band_meV": [-2, -1, 0, -3, 1], "mean_distance_from_H_to_its_1_nearest_O_Å": [0.97, 0.97, 0.969, 0.969, 0.968], "mean_distance_from_Ta_to_its_5_nearest_O_Å": [2.015, 2.018, 2.018, 2.017, 2.01]}, "charge_0": {"change_in_formation_energy_meV": [-62, -25, 0, 15, 21], "mean_distance_from_H_to_its_1_nearest_Ta_Å": [1.801, 1.781, 1.769, 1.76, 1.754], "mean_distance_from_Ta_to_its_1_nearest_H_Å": [1.801, 1.781, 1.769, 1.76, 1.754]}, "charge_-1": {"change_in_formation_energy_meV": [-179, -62, 0, 35, 51], "mean_distance_from_H_to_its_1_nearest_Ta_Å": [1.829, 1.825, 1.821, 1.819, 1.823], "mean_distance_from_Ta_to_its_1_nearest_H_Å": [1.829, 1.825, 1.821, 1.819, 1.823]}, "(+2/0)_above_the_valence_band_eV": [3.74, 3.763, 3.762, 3.767, 3.789]}, "uniaxial_stress_along_[1 0 0]": {"strain_%": [-1.0, 0.0, 1.0], "stress_GPa": [-3.36, 0.0, 3.11], "volume_change_per_unit_strain": 0.54, "band_gap_eV": [6.071, 6.085, 6.102], "charge_+2": {"change_in_formation_energy_meV": [45, 0, -50], "the_same_at_the_conduction_band_meV": [16, 0, -17], "mean_distance_from_H_to_its_1_nearest_O_Å": [0.969, 0.969, 0.97], "mean_distance_from_Ta_to_its_5_nearest_O_Å": [2.02, 2.018, 2.016]}, "charge_0": {"change_in_formation_energy_meV": [-28, 0, 24], "mean_distance_from_H_to_its_1_nearest_Ta_Å": [1.774, 1.769, 1.764], "mean_distance_from_Ta_to_its_1_nearest_H_Å": [1.774, 1.769, 1.764]}, "charge_-1": {"change_in_formation_energy_meV": [-45, 0, 34], "mean_distance_from_H_to_its_1_nearest_Ta_Å": [1.822, 1.821, 1.824], "mean_distance_from_Ta_to_its_1_nearest_H_Å": [1.822, 1.821, 1.824]}, "(+2/0)_above_the_valence_band_eV": [3.726, 3.762, 3.799]}}, "run_times": ["HSE06 relaxation and search for lower states of the perfect supercell, in the DFT code (144 atoms): 43 s on one H200.", "HSE06 relaxation and search for lower states, in the DFT code, 3 runs (145 atoms): 42 to 43 s each on one H100.", "HSE06 relaxations and searches for lower states under strain of the perfect supercell, in the DFT code, 3 runs (144 atoms): 71 to 142 s each on one H200.", "HSE06 relaxations and searches for lower states under strain, in the DFT code, 3 runs (145 atoms): 281 to 289 s each on one H100.", "DD-r²SCAN relaxation and search for lower states of the perfect supercell, in the DFT code (144 atoms): 57 s on one H100.", "DD-r²SCAN relaxation and search for lower states, in the DFT code, 3 runs (145 atoms): 56 to 59 s each on one H100.", "r²SCAN relaxation and search for lower states of the perfect supercell, in the DFT code (144 atoms): 171 s on 16 vCPUs (AMD EPYC).", "r²SCAN relaxation and search for lower states, in the DFT code, 3 runs (145 atoms): 250 to 440 s each on 16 vCPUs (AMD EPYC 9755, Intel Xeon 6975P-C, Intel Xeon Platinum 8259CL)."]}